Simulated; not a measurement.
{"material": "R-3m KBiS₂(10-14) on P-4m2 AlInP₂(100) [zincblende (110)]", "family": "junctions of semiconductors and insulators", "design": {"substrate": "AlInP2", "film": "KBiS2", "fit": 1}, "method": "One abrupt interface between two stoichiometric slabs in vacuum, at 0 K, with the film strained to the substrate. Indices are on the axes of each space group's standard setting. Each crystal was relaxed beforehand in r²SCAN+rVV10 in VASP. The learned potential PET-MAD ranked its faces and endings, and with D3 chose the arrangement, and but for magnetic metals and some other magnets set the film's thinning and inner displacements and each slab's far face, which DFT holds as they are. r²SCAN+rVV10 in our DFT code (PAW, 480 eV, dipole correction) relaxed up to 6 Å on each side of the interface, and the same atoms of each slab alone, for up to three pairs of endings. The values are those of the pair with the highest work of separation less the cost of its two cuts, which is the potential's less what the bare slabs gain in DFT. Band edges are those of the unstrained bulk crystals in HSE06, plus any spin–orbit shift, lined up by the atoms' potentials in each slab's middle, and followed to the interface along any field there. The spin–orbit shifts of KBiS₂ are HSE06's own, on that build. They're how far the whole zone's edges move, against the mean potential, when the coupling is turned on. The spin–orbit shifts of AlInP₂ are from r²SCAN in VASP.", "check_against_measurements": {"summary": "The valence offsets were compared with published measurements on 103 pairs, whatever face was measured, and the conduction offsets on 40, many of them derived from measured gaps. They were 0.91 and 0.93 eV off (root mean square). Half of the valence offsets were within 0.38 eV, but 19 missed by over 1 eV, and the worst by 3.9 eV. Sorted afterwards, those with a face that is said to be made neutral by a partly filled plane, or with a warning of a field, did no better than predicting no change, and those with a gap of over 6 eV were about 1.2 eV off. The work and the dipole are unchecked. About a fifth of the library was added after this comparison: most of its magnets, ordered alloys and semimetals, every crystal of over 24 atoms, and those with Pr, Nd or a noble gas.", "properties": {"valence offset": {"bar": "missed, with a mean error in a change of 0.92 eV, against a bar of 0.35 and 1.76 for predicting no change", "least_change_taken_as_resolved": "0.95 eV"}, "conduction offset": {"bar": "missed, with a mean error in a change of 0.70 eV, against a bar of 0.35 and 1.42 for predicting no change", "least_change_taken_as_resolved": "0.95 eV"}}}, "known_limit": "Our DFT code often warns that a k-mesh, which is shifted off Γ, lacks the crystal's symmetry. For 107 bulk crystals with that warning, the HSE06 gaps were within 0.1 eV of VASP's. Its effect on the slabs is untested.", "warnings": ["Under this face, AlInP₂'s ordered cell has planes with unlike shares of In and Al, where a random alloy's are alike. So its bare levels and the values belong to this ordering and ending, and needn't be the alloy's.", "AlInP₂ is a small ordered cell, which stands for a crystal whose mixed atoms are usually disordered. Its gap and band edges may differ from a random one's by a few tenths of an eV.", "Nothing tests how far the two crystals would react in time, or whether this interface could be grown. Other faces, endings or oxygen contents can give very different values."], "caution": "Some of these results are doubtful; see the notes after them.", "substrate": {"formula": "AlInP2", "space_group": "P-4m2", "lattice_lengths_A": [4.0, 4.0, 5.688], "face": "(100)", "cells_in_the_ending": 1, "outer_planes_before_relaxing": "AlP, InP at 2.0 Å", "on_the_relaxed_bare_face": "each element's outermost atom lies at a depth of 0.0 Å for P, 0.7 Å for Al and 2.1 Å for In", "hse06_gap_eV": 2.19, "r2scan_rvv10_gap_without_spin_orbit_coupling_eV": 1.84, "spin_orbit_coupling_included": true, "bare_ionisation_energy_eV": 5.96, "bare_electron_affinity_eV": 3.77}, "film": {"formula": "KBiS2", "space_group": "R-3m", "lattice_lengths_A": [4.108, 4.108, 22.064], "face": "(10-14)", "cells_in_the_ending": 1, "outer_planes_before_relaxing": "KBiS₂, KBiS₂ at 3.1 Å", "on_the_relaxed_bare_face": "each element's outermost atom lies at a depth of 0.0 Å for K, 0.1 Å for S and 0.3 Å for Bi", "note": "The lattice lengths are the unstrained crystal's, and the bare levels the strained film's.", "hse06_gap_eV": 1.55, "r2scan_rvv10_gap_without_spin_orbit_coupling_eV": 1.78, "spin_orbit_coupling_included": true, "bare_ionisation_energy_eV": 4.97, "bare_electron_affinity_eV": 3.42}, "fit": "2 cells of KBiS₂(10-14) on 3 of AlInP₂(100), with [1-210] along [010], in 68.2 Å² and 116 atoms; the film is strained by −2.5% and −2.6% in the plane and +0.9% along its normal", "values": {"valence_offset_eV": -0.77, "conduction_offset_eV": -1.41, "work_of_separation_J_per_m2": 0.84, "shortest_distance_across_A": 2.31, "interface_dipole_eV": -1.76, "alignment": "staggered (type II), with the lower conduction edge in KBiS₂ and the higher valence edge in AlInP₂"}, "standard_errors": {}, "definitions": {"valence_offset_eV": "The film's valence edge less the substrate's.", "conduction_offset_eV": "The film's conduction edge less the substrate's.", "work_of_separation_J_per_m2": "The energy to part the interface into two relaxed slabs, with the film still strained.", "shortest_distance_across_A": "The shortest distance between an atom of the substrate and one of the film.", "interface_dipole_eV": "How far joining raises the film's levels against the substrate's, from where a common vacuum level puts them."}, "search": ["the learned potential PET-MAD, with D3's dispersion, relaxed 32 placings of 2 pairs of endings, and has a work of separation of 0.85 J/m² for this one", "AlInP₂ ends, before relaxing and in one cell of its face, in AlP, InP at 2.0 Å", "KBiS₂ ends, before relaxing and in one cell of its face, in KBiS₂, KBiS₂ at 3.1 Å", "AlInP₂'s indices are on its ordered cell's axes, and its (100) is the (110) face of its parent zincblende"], "other_endings": ["in the same DFT with AlInP₂ ending in InP, AlP at 2.0 Å, which ranks 0.22 J/m² behind: valence offset −1.00 eV, conduction offset −1.64 eV, dipole −1.80 eV and work of separation 0.62 J/m², with a bare ionisation energy of 5.78 eV for AlInP₂ and S–In nearest across (its joined cell's furthest atom, of S, moved 0.84 Å)"], "bonding": "shortest distance across 2.31 Å (S–Al, the film's atom first); contacts within 1.17 times their covalent radii and 0.7 Å of both atoms' shortest: S–Al 4.4 per nm² at 2.31–2.37 Å, Bi–P 2.9 per nm² at 2.64–2.80 Å, K–P 2.9 per nm² at 2.97–3.28 Å, K–In 1.5 per nm² at 3.74 Å", "structure": {"cell_A": [[4.0, 0.0, 0.0], [0.0, 17.064, 0.0], [0.0, 0.0, 53.76]], "symbols": "In P Al P In P Al P In P Al P In P Al P In P Al P In P Al P In P Al P In P Al P In P Al P In P Al P In P Al P In P Al P In P Al P In P Al P In P Al P S K Bi S S K Bi S S K Bi S S K Bi S S K Bi S S K Bi S S K Bi S S K Bi S S K Bi S S K Bi S S K Bi S S K Bi S S K Bi S S K Bi S", "substrate_atoms": 60, "positions_from_the_learned_potential_A": [[3.99, 16.64, 7.8], [1.99, 3.94, 7.22], [2.0, 2.82, 9.31], [4.0, 1.53, 9.36], [0.0, 17.05, 11.4], [2.0, 4.11, 11.35], [2.0, 2.84, 13.36], [0.0, 1.55, 13.36], [0.0, 0.0, 15.36], [2.0, 4.14, 15.36], [2.0, 2.84, 17.36], [0.0, 1.55, 17.36], [0.0, 0.0, 19.36], [2.0, 4.14, 19.36], [2.0, 2.85, 21.38], [4.0, 1.51, 21.43], [0.0, 0.06, 23.55], [2.0, 4.29, 23.25], [2.0, 3.1, 25.26], [0.0, 1.8, 25.43], [3.99, 5.27, 7.8], [1.99, 9.63, 7.22], [2.0, 8.51, 9.31], [4.0, 7.22, 9.36], [0.0, 5.67, 11.4], [2.0, 9.79, 11.35], [2.0, 8.53, 13.36], [0.0, 7.24, 13.36], [0.0, 5.69, 15.36], [2.0, 9.83, 15.36], [2.0, 8.53, 17.36], [0.0, 7.24, 17.36], [0.0, 5.69, 19.36], [2.0, 9.83, 19.36], [2.0, 8.44, 21.27], [4.0, 7.22, 21.31], [4.0, 5.82, 23.42], [2.0, 9.72, 23.21], [1.99, 8.52, 25.26], [3.99, 7.3, 25.42], [3.99, 10.95, 7.8], [1.99, 15.31, 7.22], [2.0, 14.2, 9.31], [4.0, 12.9, 9.36], [0.0, 11.36, 11.4], [2.0, 15.48, 11.35], [2.0, 14.22, 13.36], [0.0, 12.93, 13.36], [0.0, 11.38, 15.36], [2.0, 15.51, 15.36], [2.0, 14.22, 17.36], [0.0, 12.93, 17.36], [0.0, 11.38, 19.36], [2.0, 15.51, 19.36], [2.0, 14.29, 21.43], [4.0, 13.0, 21.34], [4.0, 11.15, 23.05], [2.0, 15.5, 23.59], [2.0, 13.76, 25.31], [4.0, 12.56, 25.11], [1.99, 6.76, 46.41], [3.99, 4.43, 46.54], [3.98, 0.05, 46.23], [1.99, 2.15, 46.12], [3.99, 0.08, 43.61], [1.99, 6.31, 43.32], [1.99, 2.14, 43.44], [3.99, 4.03, 43.21], [1.98, 1.97, 40.48], [3.98, 16.72, 40.31], [3.98, 3.93, 40.31], [1.98, 5.89, 40.15], [3.98, 3.85, 37.46], [1.98, 1.54, 37.29], [1.98, 5.81, 37.29], [3.98, 16.3, 37.13], [1.98, 5.73, 34.44], [3.98, 3.42, 34.28], [3.98, 16.22, 34.27], [1.98, 1.12, 34.11], [3.99, 16.17, 31.47], [1.99, 5.28, 31.4], [1.99, 1.04, 31.31], [3.99, 3.06, 31.01], [2.0, 0.67, 28.61], [0.0, 16.06, 27.12], [4.0, 2.51, 28.16], [2.01, 4.35, 27.2], [1.99, 15.29, 46.41], [3.99, 12.97, 46.54], [3.98, 8.58, 46.23], [1.99, 10.69, 46.12], [3.99, 8.62, 43.61], [1.99, 14.84, 43.32], [1.99, 10.67, 43.44], [3.99, 12.56, 43.21], [1.98, 10.5, 40.48], [3.98, 8.19, 40.31], [3.98, 12.46, 40.31], [1.98, 14.42, 40.15], [3.98, 12.38, 37.46], [1.98, 10.07, 37.29], [1.98, 14.34, 37.29], [3.98, 7.77, 37.13], [1.98, 14.26, 34.44], [3.98, 11.95, 34.28], [3.98, 7.69, 34.27], [1.98, 9.65, 34.11], [3.99, 7.62, 31.44], [1.99, 13.93, 30.89], [1.97, 9.7, 31.41], [3.99, 11.53, 31.16], [1.99, 9.76, 27.27], [0.05, 6.65, 28.32], [3.99, 11.64, 27.58], [2.0, 13.83, 27.61]], "relaxed_positions_A": [[3.99, 16.64, 7.8], [1.99, 3.94, 7.22], [2.0, 2.82, 9.31], [4.0, 1.53, 9.36], [0.0, 17.05, 11.4], [2.0, 4.11, 11.35], [2.0, 2.84, 13.36], [0.0, 1.55, 13.36], [0.0, 0.0, 15.36], [2.0, 4.14, 15.36], [2.0, 2.84, 17.36], [0.0, 1.55, 17.36], [0.0, 0.0, 19.36], [2.0, 4.14, 19.36], [2.0, 2.86, 21.38], [4.0, 1.51, 21.44], [-0.0, 0.06, 23.55], [2.0, 4.3, 23.26], [2.0, 3.11, 25.27], [0.0, 1.81, 25.44], [3.99, 5.27, 7.8], [1.99, 9.63, 7.22], [2.0, 8.51, 9.31], [4.0, 7.22, 9.36], [0.0, 5.67, 11.4], [2.0, 9.79, 11.35], [2.0, 8.53, 13.36], [0.0, 7.24, 13.36], [0.0, 5.69, 15.36], [2.0, 9.83, 15.36], [2.0, 8.53, 17.36], [0.0, 7.24, 17.36], [0.0, 5.69, 19.36], [2.0, 9.83, 19.36], [2.0, 8.45, 21.27], [4.0, 7.22, 21.32], [4.0, 5.83, 23.44], [2.0, 9.73, 23.22], [1.99, 8.52, 25.27], [3.99, 7.32, 25.43], [3.99, 10.95, 7.8], [1.99, 15.31, 7.22], [2.0, 14.2, 9.31], [4.0, 12.9, 9.36], [0.0, 11.36, 11.4], [2.0, 15.48, 11.35], [2.0, 14.22, 13.36], [0.0, 12.93, 13.36], [0.0, 11.38, 15.36], [2.0, 15.51, 15.36], [2.0, 14.22, 17.36], [0.0, 12.93, 17.36], [0.0, 11.38, 19.36], [2.0, 15.51, 19.36], [2.0, 14.29, 21.43], [4.0, 13.0, 21.34], [4.0, 11.17, 23.06], [2.0, 15.49, 23.6], [2.0, 13.76, 25.32], [4.0, 12.57, 25.12], [1.99, 6.76, 46.42], [4.0, 4.43, 46.56], [3.99, 0.05, 46.25], [1.99, 2.15, 46.14], [3.99, 0.08, 43.63], [2.0, 6.31, 43.34], [1.99, 2.13, 43.46], [3.99, 4.03, 43.22], [1.99, 1.97, 40.49], [3.99, 16.72, 40.33], [3.99, 3.93, 40.32], [1.99, 5.89, 40.16], [3.99, 3.85, 37.48], [1.99, 1.54, 37.31], [1.99, 5.81, 37.31], [3.99, 16.3, 37.14], [1.99, 5.73, 34.46], [3.99, 3.42, 34.29], [3.99, 16.22, 34.29], [1.99, 1.12, 34.12], [3.99, 16.15, 31.51], [1.99, 5.26, 31.38], [1.99, 1.03, 31.32], [3.99, 3.03, 31.05], [2.0, 0.66, 28.62], [-0.0, 16.06, 27.13], [4.0, 2.51, 28.15], [2.0, 4.35, 27.23], [1.99, 15.29, 46.42], [4.0, 12.97, 46.56], [3.99, 8.58, 46.25], [1.99, 10.68, 46.14], [3.99, 8.61, 43.63], [2.0, 14.84, 43.34], [1.99, 10.67, 43.46], [3.99, 12.56, 43.22], [1.99, 10.5, 40.49], [3.99, 8.19, 40.33], [3.99, 12.46, 40.32], [1.99, 14.42, 40.16], [3.99, 12.38, 37.48], [1.99, 10.07, 37.31], [1.99, 14.34, 37.31], [3.99, 7.77, 37.14], [1.99, 14.26, 34.46], [3.99, 11.95, 34.29], [3.99, 7.69, 34.29], [1.99, 9.65, 34.12], [3.99, 7.61, 31.46], [1.99, 13.93, 30.89], [1.99, 9.68, 31.42], [3.99, 11.51, 31.17], [2.0, 9.76, 27.29], [0.04, 6.67, 28.33], [3.99, 11.66, 27.6], [2.0, 13.82, 27.63]], "largest_force_eV_per_A": 0.054}, "notes_on_the_results": {"warnings": ["The crystals have begun to react or mix, and the values include that. These atoms have lost at least half of their shortest bonds to their own crystal, and are bonded to the other: 1 S of KBiS₂ (from K to Al).", "The comparison with measurements had no search of the whole zone, and took every spin–orbit shift from r²SCAN, so it doesn't test how the edges of KBiS₂ are found here."]}, "run_times": ["structure search with the learned potential PET-MAD and D3 (116 atoms): 296 s on 16 vCPUs (AMD EPYC).", "r²SCAN+rVV10 potentials and edges of a bulk crystal in our DFT code, 2 runs (4 atoms): 5 s each on 16 vCPUs (AMD EPYC).", "HSE06 band edges of a bulk crystal in our DFT code, 2 runs (4 atoms): 7 s each on 16 vCPUs (AMD EPYC).", "r²SCAN+rVV10 relaxation of a slab in our DFT code, 5 runs (56 to 116 atoms): 45 to 669 s each on 16 vCPUs (AMD EPYC, Intel Xeon).", "r²SCAN+rVV10 single point of a slab in our DFT code, 5 runs (56 to 116 atoms): 37 to 227 s each on 16 vCPUs (AMD EPYC, Intel Xeon).", "HSE06 band edges of AlInP₂, at listed points and over the zone, in our DFT code (4 atoms): 9 s on 16 vCPUs (AMD EPYC).", "HSE06 band edges of KBiS₂, at listed points and over the zone, in our DFT code (4 atoms): 15 s on 16 vCPUs (AMD EPYC).", "HSE06 band edges of KBiS₂ over the zone, without and with spin–orbit coupling, each started from r²SCAN, in our DFT code (4 atoms): 42 s on 16 vCPUs (Intel Xeon)."]}